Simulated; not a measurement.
{"formula": "La6Sb4O12Te3", "space_group": "Fd-3m", "property": "elastic stiffness", "method": {"name": "r²SCAN, from the stresses under strains of about 1% with the atoms relaxed, at 0 K", "program": "dft", "known_error": "In our tests of r²SCAN on semiconductors and insulators without moments, the bulk modulus was typically 6% from the measured one (167 crystals), and the shear modulus 4%, mostly too high (57)."}, "notes": ["The constants are the independent ones, in Voigt's notation.", "The first three moduli are a polycrystal's, as Hill's means of Reuss's and Voigt's bounds, and they give the sound speeds and the Debye temperature. The hydrostatic bulk modulus is a single crystal's, in the limit of zero pressure. The minimum conductivity is Cahill's estimate of what vibrations alone would carry in the same solid fully disordered, at high temperature, and isn't the crystal's.", "An elastically stable crystal can still have unstable vibrations.", "The values leave out spin–orbit coupling."], "values": {"bulk_modulus_GPa": 84.5, "shear_modulus_GPa": 37.0, "young_modulus_GPa": 96.8, "poisson_ratio": 0.31, "elastically_stable": true, "elastic_constants_GPa": {"C11": 137, "C12": 58.1, "C44": 35.3}, "density_g_per_cm3": 6.47, "hydrostatic_bulk_modulus_GPa": 84.5, "bulk_modulus_bounds_GPa": [84.5, 84.5], "shear_modulus_bounds_GPa": [36.9, 37.1], "universal_anisotropy_index": 0.02, "bulk_over_shear_modulus": 2.29, "young_moduli_along_x_y_z_GPa": [103, 103, 103], "linear_compressibilities_along_x_y_z_per_TPa": [3.94, 3.94, 3.94], "longitudinal_sound_speed_km_per_s": 4.55, "transverse_sound_speed_km_per_s": 2.39, "mean_sound_speed_km_per_s": 2.67, "debye_temperature_K": 296, "minimum_lattice_thermal_conductivity_W_per_m_K": 0.72}, "structure": {"origin_choice": 2, "cell": {"a": 15.726}, "sites": [["La", "48f", 0.3281, 0.125, 0.125], ["Sb", "32e", 0.2834, 0.2834, 0.2834], ["O", "96g", 0.0311, 0.0311, 0.8449], ["Te", "8a", 0.125, 0.125, 0.125], ["Te", "16d", 0.5, 0.5, 0.5]], "relaxed_in": "r²SCAN", "starting_structure": "a guess, made by putting other elements into another crystal's structure, and relaxing or resizing it with learned potentials"}, "ground_state": {"method": "r²SCAN", "program": "dft", "energy_above_hull_meV_per_atom": 0, "magnetic_order": "none"}, "notes_on_the_results": {"notes": ["The remaining notes are on the crystal's structure and ground state.", "At its size, the gap in r²SCAN is typically 20 to 40% too narrow, by our tests, and can be under half the real one."]}, "run_times": {"this_property": ["r²SCAN relaxation in a fixed cell for the elastic constants, 3 runs (50 atoms, 4×4×4 k-mesh, 5 steps): 43 s to 1.9 min each on 16 vCPUs (AMD EPYC), summing to 4.4 min."]}}